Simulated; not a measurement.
{"formula": "Hf3ZrPt4", "space_group": "Pm", "property": "Bader charges", "method": {"name": "r²SCAN, with Bader's analysis of the density", "program": "our DFT code", "known_error": "In our tests on over 100 crystals, our DFT code's and VASP's mean charges of an element differed by 0.01 e in the median, and by about 0.3 e at most, in perchlorates, where our DFT code's match a calculation with all the electrons."}, "notes": ["A Bader charge is not an oxidation state: in a salt it's usually smaller, and in an alloy it also counts how the atoms share the space.", "Our own script averages the atoms' charges, and gives any maximum of the density on a bond between two like atoms of a non-metal or metalloid to those atoms.", "Electrons between the atoms, as in an electride, count as an atom's unless the density has a maximum there.", "The values leave out spin–orbit coupling."], "values": {"mean_charges_e": {"Hf": 1.84, "Zr": 1.79, "Pt": -1.83}, "mean_basin_volumes_Å3": {"Hf": 13.3, "Zr": 13.3, "Pt": 24.2}}, "structure": {"cell": {"a": 5.435, "b": 4.353, "c": 6.344, "beta": 90.69}, "sites": [["Hf", "1a", 0, 0, 0], ["Hf", "1a", 0.2133, 0, 0.4993], ["Hf", "1b", 0.4982, 0.5, 0.1467], ["Zr", "1b", 0.7112, 0.5, 0.6453], ["Pt", "1a", 0.5162, 0, 0.872], ["Pt", "1a", 0.6932, 0, 0.3636], ["Pt", "1b", 0.0198, 0.5, 0.2767], ["Pt", "1b", 0.1924, 0.5, 0.7782]], "relaxed_in": "r²SCAN", "starting_structure": "a guess, made by putting other elements into another crystal's structure, and relaxing or resizing it with learned potentials"}, "ground_state": {"method": "r²SCAN", "program": "our DFT code", "energy_above_hull_meV_per_atom": 19, "magnetic_order": "none"}, "run_times": {"this_property": ["Our DFT code, r²SCAN single point with Bader charges (8 atoms, 576 k-points): 27 s on 16 vCPUs (AMD EPYC)."]}}